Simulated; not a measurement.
{"formula": "Ra2OBrF", "space_group": "P3m1", "property": "Bader charges", "method": {"name": "r²SCAN+rVV10, with Bader's analysis of the density", "program": "our DFT code", "known_error": "In our tests on over 100 crystals, our DFT code's and VASP's mean charges of an element differed by 0.01 e in the median, and by about 0.3 e at most, in perchlorates, where our DFT code's match a calculation with all the electrons."}, "notes": ["A Bader charge is not an oxidation state: in a salt it's usually smaller, and in an alloy it also counts how the atoms share the space.", "Our own script averages the atoms' charges, and gives any maximum of the density on a bond between two like atoms of a non-metal or metalloid to those atoms.", "The values leave out spin–orbit coupling.", "The remaining notes are on the crystal's structure and ground state.", "Nearly all the compounds of Ra from which the hull is built are copies of like elements' compounds, so a missing competing phase is likelier than usual.", "The gap in r²SCAN+rVV10 is typically 20 to 30% too narrow, by our tests.", "With spin–orbit coupling a gap in r²SCAN+rVV10 is usually too narrow, so it needn't be nearer the real one than the gap without."], "values": {"mean_charges_e": {"Ra": 1.59, "O": -1.49, "Br": -0.82, "F": -0.87}, "mean_basin_volumes_Å3": {"Ra": 31.2, "O": 21.9, "Br": 41.5, "F": 16.1}}, "structure": {"cell": {"a": 4.51, "c": 8.072}, "sites": [["Ra", "1a", 0, 0, 0], ["Ra", "1b", "1/3", "2/3", 0.4088], ["O", "1a", 0, 0, 0.3123], ["Br", "1c", "2/3", "1/3", 0.7156], ["F", "1b", "1/3", "2/3", 0.062]], "relaxed_in": "r²SCAN+rVV10", "starting_structure": "a guess, made by putting other elements into another crystal's structure, with its cell estimated from like compounds, by learned potentials and a fit to DFT's volumes"}, "ground_state": {"method": "r²SCAN+rVV10", "program": "our DFT code", "energy_above_hull_meV_per_atom": 23, "magnetic_order": "none"}, "run_times": {"this_property": ["Our DFT code, r²SCAN+rVV10 single point with Bader charges (5 atoms, 320 k-points): 41 s on 4 vCPUs (Intel Xeon)."]}}